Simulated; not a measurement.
{"material": "P2₁/m HfS₃(001) on P2₁2₁2₁ GeF₂(101)", "family": "junctions of semiconductors and insulators", "design": {"substrate": "GeF2", "film": "HfS3", "fit": 1}, "method": "One abrupt interface between two stoichiometric slabs in vacuum, at 0 K, with the film strained to the substrate. Indices are on the axes of each space group's standard setting. Each crystal was relaxed beforehand in r²SCAN+rVV10 in VASP. The learned potential PET-MAD ranked its faces and endings, and with D3 chose the arrangement, and but for magnetic metals and some other magnets set the film's thinning and inner displacements and each slab's far face, which DFT holds as they are. r²SCAN+rVV10 in our DFT code (PAW, 480 eV, dipole correction) relaxed up to 6 Å on each side of the interface, and the same atoms of each slab alone, for up to three pairs of endings. The values are those of the pair with the highest work of separation less the cost of its two cuts, which is the potential's less what the bare slabs gain in DFT. Band edges are those of the unstrained bulk crystals in HSE06, plus any spin–orbit shift from r²SCAN in VASP, lined up by the atoms' potentials in each slab's middle, and followed to the interface along any field there.", "check_against_measurements": {"summary": "The valence offsets were compared with published measurements on 103 pairs, whatever face was measured, and the conduction offsets on 40, many of them derived from measured gaps. They were 0.91 and 0.93 eV off (root mean square). Half of the valence offsets were within 0.38 eV, but 19 missed by over 1 eV, and the worst by 3.9 eV. Sorted afterwards, those with a face that is said to be made neutral by a partly filled plane, or with a warning of a field, did no better than predicting no change, and those with a gap of over 6 eV were about 1.2 eV off. The work and the dipole are unchecked. About a fifth of the library was added after this comparison: most of its magnets, ordered alloys and semimetals, every crystal of over 24 atoms, and those with Pr, Nd or a noble gas.", "properties": {"valence offset": {"bar": "missed, with a mean error in a change of 0.92 eV, against a bar of 0.35 and 1.76 for predicting no change", "least_change_taken_as_resolved": "0.95 eV"}, "conduction offset": {"bar": "missed, with a mean error in a change of 0.70 eV, against a bar of 0.35 and 1.42 for predicting no change", "least_change_taken_as_resolved": "0.95 eV"}}}, "warnings": ["Nothing tests how far the two crystals would react in time, or whether this interface could be grown. Other faces, endings or oxygen contents can give very different values."], "substrate": {"formula": "GeF2", "space_group": "P2_12_12_1", "lattice_lengths_A": [4.41, 5.09, 7.952], "face": "(101)", "cells_in_the_ending": 1, "outer_planes_before_relaxing": "GeF, F at 0.5 Å, GeF at 1.0 Å, F₂ at 1.5 Å", "on_the_relaxed_bare_face": "each element's outermost atom lies at a depth of 0.0 Å for Ge and 0.3 Å for F", "hse06_gap_eV": 5.14, "r2scan_rvv10_gap_without_spin_orbit_coupling_eV": 4.42, "spin_orbit_coupling_included": true, "bare_ionisation_energy_eV": 7.19, "bare_electron_affinity_eV": 2.05}, "film": {"formula": "HfS3", "space_group": "P2_1/m", "lattice_lengths_A": [5.096, 3.591, 8.996], "face": "(001)", "cells_in_the_ending": 1, "outer_planes_before_relaxing": "S₂, Hf at 1.6 Å, S at 2.5 Å", "on_the_relaxed_bare_face": "each element's outermost atom lies at a depth of 0.0 Å for S and 1.5 Å for Hf", "note": "The lattice lengths are the unstrained crystal's, and the bare levels the strained film's.", "hse06_gap_eV": 1.94, "r2scan_rvv10_gap_without_spin_orbit_coupling_eV": 1.41, "spin_orbit_coupling_included": true, "bare_ionisation_energy_eV": 6.57, "bare_electron_affinity_eV": 4.64}, "fit": "5 cells of HfS₃(001) on 2 of GeF₂(101), with [100] along [010], in 92.6 Å² and 240 atoms; the film is strained by +1.3% and −0.1% in the plane and −0.2% along its normal", "values": {"valence_offset_eV": 0.43, "conduction_offset_eV": -2.77, "work_of_separation_J_per_m2": 0.19, "shortest_distance_across_A": 3.29, "interface_dipole_eV": -0.19, "alignment": "straddling (type I), with the lower conduction edge in HfS₃ and the higher valence edge in HfS₃"}, "standard_errors": {}, "definitions": {"valence_offset_eV": "The film's valence edge less the substrate's.", "conduction_offset_eV": "The film's conduction edge less the substrate's.", "work_of_separation_J_per_m2": "The energy to part the interface into two relaxed slabs, with the film still strained.", "shortest_distance_across_A": "The shortest distance between an atom of the substrate and one of the film.", "interface_dipole_eV": "How far joining raises the film's levels against the substrate's, from where a common vacuum level puts them."}, "search": ["the learned potential PET-MAD, with D3's dispersion, relaxed 32 placings, and has a work of separation of 0.20 J/m² for this one", "GeF₂ ends, before relaxing and in one cell of its face, in GeF, F at 0.5 Å, GeF at 1.0 Å, F₂ at 1.5 Å", "HfS₃ ends, before relaxing and in one cell of its face, in S₂, Hf at 1.6 Å, S at 2.5 Å"], "other_endings": [], "bonding": "shortest distance across 3.29 Å (S–Ge, the film's atom first); contacts within 1.17 times their covalent radii and 0.7 Å of both atoms' shortest: none", "structure": {"cell_A": [[5.09, 0.0, 0.0], [0.0, 18.186, 0.0], [0.0, 0.0, 60.48]], "symbols": "Ge F F Ge F F F F Ge F F Ge Ge F F Ge F F F F Ge F F Ge Ge F F Ge F F F F Ge F F Ge Ge F F Ge F F F F Ge F F Ge Ge F F Ge F F F F Ge F F Ge Ge F F Ge F F F F Ge F F Ge Ge F F Ge F F F F Ge F F Ge Ge F F Ge F F F F Ge F F Ge Ge F F Ge F F F F Ge F F Ge Ge F F Ge F F F F Ge F F Ge S S Hf S S Hf S S S S Hf S S Hf S S S S Hf S S Hf S S S S Hf S S Hf S S S S Hf S S Hf S S S S Hf S S Hf S S S S Hf S S Hf S S S S Hf S S Hf S S S S Hf S S Hf S S S S Hf S S Hf S S S S Hf S S Hf S S S S Hf S S Hf S S S S Hf S S Hf S S S S Hf S S Hf S S S S Hf S S Hf S S", "substrate_atoms": 120, "positions_from_the_learned_potential_A": [[0.01, 3.52, 7.73], [4.62, 0.71, 7.98], [0.48, 5.23, 8.14], [2.62, 6.54, 8.61], [1.38, 7.96, 8.63], [1.41, 2.87, 8.83], [3.95, 3.51, 9.32], [3.94, 7.74, 9.54], [0.08, 0.15, 9.58], [2.95, 1.25, 10.28], [2.13, 6.02, 10.29], [2.57, 2.97, 10.6], [0.0, 5.76, 11.72], [4.62, 2.81, 11.95], [0.43, 7.47, 12.19], [2.53, 8.63, 12.67], [1.37, 1.02, 12.75], [1.2, 5.09, 13.03], [3.74, 5.88, 13.31], [3.9, 0.85, 13.58], [5.05, 2.35, 13.68], [3.02, 3.44, 14.1], [2.07, 8.16, 14.41], [2.58, 5.17, 14.64], [0.04, 7.94, 15.56], [4.62, 4.95, 15.79], [0.47, 0.58, 16.1], [2.51, 1.67, 16.52], [1.35, 3.17, 16.62], [1.2, 7.23, 16.89], [3.74, 8.02, 17.17], [3.9, 2.99, 17.44], [5.05, 4.49, 17.53], [3.02, 5.58, 17.96], [2.07, 1.2, 18.27], [2.58, 7.3, 18.49], [0.04, 0.99, 19.42], [4.62, 7.09, 19.64], [0.47, 2.71, 19.95], [2.51, 3.8, 20.38], [1.35, 5.31, 20.48], [1.2, 0.28, 20.75], [3.75, 1.06, 21.05], [3.91, 5.14, 21.32], [5.07, 6.62, 21.4], [2.98, 7.74, 21.88], [2.07, 3.36, 22.09], [2.57, 0.37, 22.36], [5.06, 3.2, 23.47], [4.69, 0.08, 23.66], [0.37, 4.91, 23.84], [2.58, 6.01, 24.69], [1.3, 7.46, 24.83], [1.38, 2.61, 24.68], [3.93, 3.19, 25.25], [3.84, 7.27, 25.7], [5.05, 8.73, 25.65], [2.99, 0.78, 25.69], [2.09, 5.3, 26.24], [2.52, 2.44, 26.28], [0.01, 12.62, 7.73], [4.62, 9.8, 7.98], [0.48, 14.32, 8.14], [2.62, 15.63, 8.61], [1.38, 17.06, 8.63], [1.41, 11.96, 8.83], [3.95, 12.6, 9.32], [3.94, 16.83, 9.54], [0.08, 9.24, 9.58], [2.95, 10.34, 10.28], [2.13, 15.11, 10.29], [2.57, 12.06, 10.6], [0.0, 14.86, 11.72], [4.62, 11.9, 11.95], [0.43, 16.56, 12.19], [2.53, 17.72, 12.67], [1.37, 10.11, 12.75], [1.2, 14.18, 13.03], [3.74, 14.97, 13.31], [3.9, 9.94, 13.58], [5.05, 11.44, 13.68], [3.02, 12.53, 14.1], [2.07, 17.25, 14.41], [2.58, 14.26, 14.64], [0.04, 17.03, 15.56], [4.62, 14.04, 15.79], [0.47, 9.67, 16.1], [2.51, 10.76, 16.52], [1.35, 12.26, 16.62], [1.2, 16.32, 16.89], [3.74, 17.11, 17.17], [3.9, 12.08, 17.44], [5.05, 13.58, 17.53], [3.02, 14.67, 17.96], [2.07, 10.3, 18.27], [2.58, 16.4, 18.49], [0.04, 10.08, 19.42], [4.62, 16.18, 19.64], [0.47, 11.81, 19.95], [2.51, 12.9, 20.38], [1.35, 14.4, 20.48], [1.2, 9.37, 20.75], [3.76, 10.13, 21.11], [3.91, 14.22, 21.28], [5.07, 15.7, 21.39], [2.99, 16.85, 21.84], [2.08, 12.43, 22.09], [2.54, 9.44, 22.38], [0.01, 12.25, 23.5], [4.57, 9.13, 23.93], [0.39, 13.99, 23.77], [2.61, 15.07, 24.43], [1.43, 16.6, 24.45], [1.44, 11.76, 24.7], [4.01, 12.33, 25.26], [3.99, 16.31, 25.35], [0.07, 17.78, 25.36], [2.89, 10.06, 26.05], [2.07, 14.59, 26.05], [2.52, 11.8, 26.37], [4.11, 12.77, 52.74], [1.1, 12.75, 52.75], [0.07, 14.58, 51.21], [2.61, 14.58, 50.3], [0.07, 12.76, 49.37], [2.61, 12.76, 48.47], [1.57, 14.59, 46.93], [3.64, 14.57, 46.92], [0.2, 12.78, 43.86], [2.28, 12.75, 43.87], [1.25, 14.58, 42.33], [3.79, 14.58, 41.41], [1.24, 12.76, 40.48], [3.79, 12.76, 39.57], [2.74, 14.59, 38.04], [4.82, 14.57, 38.02], [1.38, 12.78, 34.97], [3.46, 12.75, 34.97], [2.42, 14.58, 33.43], [4.97, 14.59, 32.52], [2.43, 12.76, 31.59], [4.97, 12.78, 30.7], [3.93, 14.58, 29.14], [0.92, 14.57, 29.14], [4.11, 16.41, 52.74], [1.1, 16.39, 52.75], [0.07, 0.03, 51.21], [2.61, 0.03, 50.3], [0.07, 16.4, 49.37], [2.61, 16.4, 48.47], [1.57, 0.04, 46.93], [3.64, 0.02, 46.92], [0.2, 16.42, 43.86], [2.28, 16.39, 43.87], [1.25, 0.03, 42.33], [3.79, 0.03, 41.41], [1.24, 16.4, 40.48], [3.79, 16.4, 39.57], [2.74, 0.04, 38.04], [4.82, 0.02, 38.02], [1.38, 16.42, 34.97], [3.46, 16.39, 34.97], [2.42, 0.03, 33.43], [4.97, 0.03, 32.51], [2.43, 16.4, 31.59], [4.97, 16.39, 30.67], [3.94, 0.05, 29.13], [0.93, 0.04, 29.15], [4.11, 1.86, 52.74], [1.1, 1.84, 52.75], [0.07, 3.67, 51.21], [2.61, 3.67, 50.3], [0.07, 1.85, 49.37], [2.61, 1.85, 48.47], [1.57, 3.68, 46.93], [3.64, 3.66, 46.92], [0.2, 1.87, 43.86], [2.28, 1.84, 43.87], [1.25, 3.67, 42.33], [3.79, 3.67, 41.41], [1.24, 1.85, 40.48], [3.79, 1.85, 39.57], [2.74, 3.68, 38.04], [4.82, 3.66, 38.02], [1.38, 1.87, 34.97], [3.46, 1.84, 34.97], [2.42, 3.67, 33.43], [4.97, 3.67, 32.52], [2.43, 1.85, 31.59], [4.97, 1.86, 30.7], [3.94, 3.69, 29.15], [0.92, 3.68, 29.17], [4.11, 5.49, 52.74], [1.1, 5.48, 52.75], [0.07, 7.3, 51.21], [2.61, 7.3, 50.3], [0.07, 5.48, 49.37], [2.61, 5.49, 48.47], [1.57, 7.31, 46.93], [3.64, 7.29, 46.92], [0.2, 5.51, 43.86], [2.28, 5.48, 43.87], [1.25, 7.31, 42.33], [3.79, 7.3, 41.41], [1.24, 5.49, 40.48], [3.79, 5.49, 39.57], [2.74, 7.31, 38.04], [4.82, 7.29, 38.02], [1.38, 5.51, 34.97], [3.46, 5.48, 34.97], [2.42, 7.31, 33.43], [4.97, 7.3, 32.53], [2.42, 5.49, 31.59], [4.96, 5.5, 30.69], [3.91, 7.32, 29.17], [0.89, 7.3, 29.12], [4.11, 9.13, 52.74], [1.1, 9.11, 52.75], [0.07, 10.94, 51.21], [2.61, 10.94, 50.3], [0.07, 9.12, 49.37], [2.61, 9.12, 48.47], [1.57, 10.95, 46.93], [3.64, 10.93, 46.92], [0.2, 9.15, 43.86], [2.28, 9.11, 43.87], [1.25, 10.94, 42.33], [3.79, 10.94, 41.41], [1.24, 9.13, 40.48], [3.79, 9.12, 39.57], [2.74, 10.95, 38.04], [4.82, 10.93, 38.02], [1.38, 9.15, 34.97], [3.46, 9.11, 34.97], [2.42, 10.94, 33.43], [4.97, 10.94, 32.52], [2.42, 9.12, 31.59], [4.96, 9.11, 30.7], [3.94, 10.95, 29.16], [0.92, 10.91, 29.18]], "relaxed_positions_A": [[0.01, 3.52, 7.73], [4.62, 0.71, 7.98], [0.48, 5.23, 8.14], [2.62, 6.54, 8.61], [1.38, 7.96, 8.63], [1.41, 2.87, 8.83], [3.95, 3.51, 9.32], [3.94, 7.74, 9.54], [0.08, 0.15, 9.58], [2.95, 1.25, 10.28], [2.13, 6.02, 10.29], [2.57, 2.97, 10.6], [0.0, 5.76, 11.72], [4.62, 2.81, 11.95], [0.43, 7.47, 12.19], [2.53, 8.63, 12.67], [1.37, 1.02, 12.75], [1.2, 5.09, 13.03], [3.74, 5.88, 13.31], [3.9, 0.85, 13.58], [5.05, 2.35, 13.68], [3.02, 3.44, 14.1], [2.07, 8.16, 14.41], [2.58, 5.17, 14.64], [0.04, 7.94, 15.56], [4.62, 4.95, 15.79], [0.47, 0.58, 16.1], [2.51, 1.67, 16.52], [1.35, 3.17, 16.62], [1.2, 7.23, 16.89], [3.74, 8.02, 17.17], [3.9, 2.99, 17.44], [5.05, 4.49, 17.53], [3.02, 5.58, 17.96], [2.07, 1.2, 18.27], [2.58, 7.3, 18.49], [0.04, 0.99, 19.42], [4.62, 7.09, 19.64], [0.47, 2.71, 19.95], [2.51, 3.8, 20.38], [1.35, 5.31, 20.48], [1.2, 0.28, 20.75], [3.76, 1.08, 21.04], [3.91, 5.12, 21.32], [5.06, 6.62, 21.39], [3.0, 7.73, 21.83], [2.04, 3.36, 22.1], [2.58, 0.35, 22.34], [5.1, 3.19, 23.37], [4.67, 0.06, 23.6], [0.44, 4.87, 23.82], [2.6, 6.02, 24.61], [1.31, 7.46, 24.71], [1.35, 2.5, 24.59], [3.89, 3.21, 25.15], [3.86, 7.3, 25.63], [5.08, 8.74, 25.53], [3.03, 0.79, 25.66], [2.1, 5.32, 26.17], [2.51, 2.46, 26.19], [0.01, 12.62, 7.73], [4.62, 9.8, 7.98], [0.48, 14.32, 8.14], [2.62, 15.63, 8.61], [1.38, 17.06, 8.63], [1.41, 11.96, 8.83], [3.95, 12.6, 9.32], [3.94, 16.83, 9.54], [0.08, 9.24, 9.58], [2.95, 10.34, 10.28], [2.13, 15.11, 10.29], [2.57, 12.06, 10.6], [0.0, 14.86, 11.72], [4.62, 11.9, 11.95], [0.43, 16.56, 12.19], [2.53, 17.72, 12.67], [1.37, 10.11, 12.75], [1.2, 14.18, 13.03], [3.74, 14.97, 13.31], [3.9, 9.94, 13.58], [5.05, 11.44, 13.68], [3.02, 12.53, 14.1], [2.07, 17.25, 14.41], [2.58, 14.26, 14.64], [0.04, 17.03, 15.56], [4.62, 14.04, 15.79], [0.47, 9.67, 16.1], [2.51, 10.76, 16.52], [1.35, 12.26, 16.62], [1.2, 16.32, 16.89], [3.74, 17.11, 17.17], [3.9, 12.08, 17.44], [5.05, 13.58, 17.53], [3.02, 14.67, 17.96], [2.07, 10.3, 18.27], [2.58, 16.4, 18.49], [0.04, 10.08, 19.42], [4.62, 16.18, 19.64], [0.47, 11.81, 19.95], [2.51, 12.9, 20.38], [1.35, 14.4, 20.48], [1.2, 9.37, 20.75], [3.76, 10.14, 21.09], [3.91, 14.21, 21.28], [5.06, 15.71, 21.38], [3.01, 16.84, 21.79], [2.07, 12.43, 22.1], [2.56, 9.43, 22.36], [0.05, 12.27, 23.39], [4.6, 9.13, 23.81], [0.46, 13.99, 23.73], [2.61, 15.08, 24.37], [1.43, 16.6, 24.41], [1.41, 11.68, 24.61], [3.99, 12.39, 25.14], [3.97, 16.33, 25.33], [0.04, 17.8, 25.31], [2.99, 10.08, 25.93], [2.08, 14.55, 25.98], [2.54, 11.81, 26.24], [4.12, 12.77, 52.71], [1.1, 12.75, 52.72], [0.07, 14.58, 51.17], [2.62, 14.58, 50.26], [0.07, 12.76, 49.34], [2.62, 12.76, 48.43], [1.57, 14.59, 46.9], [3.65, 14.57, 46.88], [0.21, 12.79, 43.83], [2.29, 12.75, 43.83], [1.25, 14.59, 42.29], [3.8, 14.58, 41.38], [1.25, 12.77, 40.44], [3.79, 12.76, 39.53], [2.75, 14.59, 38.0], [4.82, 14.57, 37.98], [1.39, 12.79, 34.93], [3.46, 12.75, 34.93], [2.43, 14.59, 33.39], [4.97, 14.59, 32.48], [2.43, 12.77, 31.55], [4.98, 12.78, 30.64], [3.95, 14.58, 29.06], [0.94, 14.58, 29.1], [4.12, 16.41, 52.71], [1.1, 16.39, 52.72], [0.07, 0.03, 51.17], [2.62, 0.03, 50.26], [0.07, 16.4, 49.34], [2.62, 16.4, 48.43], [1.57, 0.04, 46.9], [3.65, 0.02, 46.88], [0.21, 16.42, 43.83], [2.29, 16.39, 43.83], [1.25, 0.04, 42.29], [3.8, 0.03, 41.38], [1.25, 16.4, 40.44], [3.79, 16.4, 39.53], [2.75, 0.04, 38.0], [4.82, 0.02, 37.98], [1.39, 16.42, 34.93], [3.46, 16.39, 34.93], [2.43, 0.04, 33.39], [4.97, 0.03, 32.47], [2.43, 16.4, 31.54], [4.98, 16.4, 30.62], [3.94, 0.04, 29.07], [0.94, 0.05, 29.09], [4.12, 1.86, 52.71], [1.1, 1.84, 52.72], [0.07, 3.67, 51.17], [2.62, 3.67, 50.26], [0.07, 1.85, 49.34], [2.62, 1.85, 48.43], [1.57, 3.68, 46.9], [3.65, 3.66, 46.88], [0.21, 1.88, 43.83], [2.29, 1.84, 43.83], [1.25, 3.67, 42.29], [3.8, 3.67, 41.38], [1.25, 1.86, 40.44], [3.79, 1.85, 39.53], [2.75, 3.68, 38.0], [4.82, 3.66, 37.98], [1.39, 1.88, 34.93], [3.46, 1.84, 34.93], [2.43, 3.67, 33.39], [4.97, 3.68, 32.48], [2.43, 1.86, 31.55], [4.98, 1.86, 30.64], [3.96, 3.68, 29.06], [0.95, 3.69, 29.14], [4.12, 5.5, 52.71], [1.1, 5.48, 52.72], [0.07, 7.31, 51.17], [2.62, 7.31, 50.26], [0.07, 5.49, 49.34], [2.62, 5.49, 48.43], [1.57, 7.32, 46.9], [3.65, 7.3, 46.88], [0.21, 5.51, 43.83], [2.29, 5.48, 43.83], [1.25, 7.31, 42.29], [3.8, 7.31, 41.38], [1.25, 5.49, 40.44], [3.79, 5.49, 39.53], [2.75, 7.32, 38.0], [4.82, 7.3, 37.98], [1.39, 5.51, 34.93], [3.46, 5.48, 34.93], [2.43, 7.31, 33.39], [4.98, 7.31, 32.49], [2.43, 5.5, 31.55], [4.97, 5.5, 30.63], [3.91, 7.32, 29.1], [0.91, 7.31, 29.07], [4.12, 9.13, 52.71], [1.1, 9.12, 52.72], [0.07, 10.94, 51.17], [2.62, 10.94, 50.26], [0.07, 9.12, 49.34], [2.62, 9.13, 48.43], [1.57, 10.95, 46.9], [3.65, 10.93, 46.88], [0.21, 9.15, 43.83], [2.29, 9.12, 43.83], [1.25, 10.95, 42.29], [3.8, 10.94, 41.38], [1.25, 9.13, 40.44], [3.79, 9.13, 39.53], [2.75, 10.95, 38.0], [4.82, 10.93, 37.98], [1.39, 9.15, 34.93], [3.46, 9.12, 34.93], [2.43, 10.95, 33.39], [4.97, 10.95, 32.48], [2.43, 9.13, 31.55], [4.97, 9.11, 30.64], [3.94, 10.95, 29.1], [0.93, 10.93, 29.12]], "largest_force_eV_per_A": 0.135}, "run_times": ["structure search with the learned potential PET-MAD and D3 (240 atoms): 784 s on 16 vCPUs (AMD EPYC).", "r²SCAN+rVV10 potentials and edges of a bulk crystal in our DFT code, 2 runs (8 to 12 atoms): 6 to 7 s each on 16 vCPUs (AMD EPYC, Intel Xeon).", "HSE06 band edges of a bulk crystal in our DFT code, 2 runs (8 to 12 atoms): 11 to 13 s each on 16 vCPUs (AMD EPYC, Intel Xeon).", "r²SCAN+rVV10 relaxation of a slab in our DFT code (240 atoms): 1,108 s on 60 vCPUs (Intel Xeon).", "r²SCAN+rVV10 single point of a slab in our DFT code (240 atoms): 191 s on 60 vCPUs (Intel Xeon).", "r²SCAN+rVV10 relaxation of a slab in our DFT code, 2 runs (120 atoms): 575 to 609 s each on 16 vCPUs (Intel Xeon).", "r²SCAN+rVV10 single point of a slab in our DFT code, 2 runs (120 atoms): 83 to 93 s each on 16 vCPUs (AMD EPYC, Intel Xeon)."]}